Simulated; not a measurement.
{"series": "Reactions with HCOOH in the gas: protolysis, by its H–HCOO, at a precursor's CH3O", "what_changes": "the precursor, which may be a fragment of one or the product of its earlier exchanges, and may never have been made", "about": "These values are gathered from the members' own records, and the series may have further members that aren't given here. A pair of members is compared in the methods that have both. The methods disagree on it if two put it in opposite orders, each by more than any stated margin, and it's otherwise too close to tell if one is within that margin. Signs are counted likewise. A percentage is null where the mean size is within the margin. Agreement between methods doesn't show that they're right.", "quantities": [{"quantity": "the reaction's enthalpy at 298 K, in kJ/mol", "methods_and_checks": ["Single points in def2-TZVPD in PySCF, on ωB97X-D3(BJ) structures (or in a few cases ωB97X-V's) that the learned potential OrbMol-v2 proposed, with harmonic thermal terms. Each is one reaction of free molecules in the gas, which was listed by rule, and the pair may react faster in another way. Against measurements on small molecules, ωB97M-V missed three of our five marks. Its reaction enthalpies are off by 7 kJ/mol on average (8%) in 27 cases with no transition metal, which passed, and by 20 (24%) in 14 with one, which missed. Its 16 rates of abstraction are off threefold on average, which passed. Its 12 other rates are off twentyfold, and their changes between like cases by 106%, which missed. The worst are its only two of transition metals: Ti(NMe2)4 with NH3 is ten million times too slow, for no known reason, and Fe(CO)4 with H2, which changes spin, 20,000 times too fast. Its 20 activation energies are off by 7 kJ/mol (42%), which missed. In that order CCSD(T), which lacks that Ti case, is off by 6%, 16%, elevenfold, eightfold and 21%. Four more cases have no calculated rate. Nearly all the rates are of silanes and germanes, and none is of Mo, W, Ru, Rh or Ir, nor of an exchange between centres, a silylation, an addition to an oxo or a transfer of O."], "members": [{"member": "Hf(CH3O)4 + HCOOH → Hf(CH3O)3(HCOO) + CH3OH", "ωB97M-V": -34.1, "PW6B95-D3(BJ)": -31.2, "PBE0-D3(BJ)": -30.6, "r²SCAN-D4": -34.6}, {"member": "Nb(CH3O)5 + HCOOH → Nb(CH3O)4(HCOO) + CH3OH", "ωB97M-V": -46.7, "PW6B95-D3(BJ)": -47.1, "PBE0-D3(BJ)": -41.5, "r²SCAN-D4": -47.9}, {"member": "Si(OCH3)4 + HCOOH → Si(OCH3)3(OCHO) + CH3OH", "ωB97M-V": 14.8, "PW6B95-D3(BJ)": 14.1, "PBE0-D3(BJ)": 15.8, "r²SCAN-D4": 15.7}, {"member": "Ta(CH3O)5 + HCOOH → Ta(CH3O)4(HCOO) + CH3OH", "ωB97M-V": -48.0, "PW6B95-D3(BJ)": -48.1, "PBE0-D3(BJ)": -43.1, "r²SCAN-D4": -49.2}], "agreement": {"margin": 4.0, "all methods": {"on_each_member's_sign": {"agree": 4, "disagree": 0}, "on_each_pair's_order": {"agree": 5, "disagree": 0, "too_close_to_tell": 1}}, "PW6B95-D3(BJ) against ωB97M-V": {"on_each_member's_sign": {"agree": 4, "disagree": 0}, "on_each_pair's_order": {"agree": 5, "disagree": 0, "too_close_to_tell": 1}, "mean_difference": 0.425, "mean_absolute_difference_as_percent_of_the_mean_size": 2.9, "mean_absolute_difference_in_changes_between_members_as_percent_of_their_mean_size": 5.5}, "PBE0-D3(BJ) against ωB97M-V": {"on_each_member's_sign": {"agree": 4, "disagree": 0}, "on_each_pair's_order": {"agree": 5, "disagree": 0, "too_close_to_tell": 1}, "mean_difference": 3.65, "mean_absolute_difference_as_percent_of_the_mean_size": 10.2, "mean_absolute_difference_in_changes_between_members_as_percent_of_their_mean_size": 7.0}, "r²SCAN-D4 against ωB97M-V": {"on_each_member's_sign": {"agree": 4, "disagree": 0}, "on_each_pair's_order": {"agree": 5, "disagree": 0, "too_close_to_tell": 1}, "mean_difference": -0.5, "mean_absolute_difference_as_percent_of_the_mean_size": 2.6, "mean_absolute_difference_in_changes_between_members_as_percent_of_their_mean_size": 3.5}}}]}